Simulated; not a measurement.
{"material": "amorphous Si₆₉La₁₃Y₁₂Sc₆ oxide", "family": "silicate, aluminate and oxynitride glasses", "design": {"Al": 0, "Mg": 0, "Sr": 0, "La": 13, "Y": 12, "Sc": 6, "Ta": 0, "Ti": 0, "nitrogen": 0}, "nominal_atomic_percent": {"Si": 24.25, "La": 4.57, "Y": 4.22, "Sc": 2.11, "O": 64.85}, "method": "One small cell of this glass, which a learned potential quenched from the melt. r²SCAN in the DFT code relaxed the atoms without spin, in a cell whose volume the potential had set, and HSE06 was run on the result. A gap lies between a cell's highest filled and lowest empty levels at Γ, so tail and defect states count. The formation energy is from the elements' crystals and O₂ and N₂ molecules, with no correction. The quench is many orders of magnitude faster than any real melt's, and the glass has no hydrogen or pores, so a deposited film may be denser or lighter. This composition may crystallise or unmix when it is really melted.", "check_against_measurements": "None of these values has been checked against measurements.", "atoms_in_the_cell": {"La": 4, "O": 52, "Sc": 1, "Si": 20, "Y": 3}, "shows_crystalline_order": false, "formation_energy_ev_per_atom": -3.155, "r2scan_gap_ev": 4.905, "hse06_gap_ev": 6.171, "relaxation": {"converged": true, "steps": 8, "energy_change_ev": -0.133, "largest_force_left_ev_per_angstrom": 0.046}, "structure_from_the_learned_potential": {"cubic_cell_side_angstrom": 10.543, "positions_angstrom": {"La": [[5.764, 4.352, 8.547], [0.415, 3.418, 1.235], [9.548, 7.57, 2.094], [3.91, 1.205, 7.275]], "O": [[6.705, 5.106, 5.365], [0.599, 1.848, 5.134], [5.727, 10.402, 0.322], [6.796, 7.432, 8.795], [5.352, 2.046, 9.186], [2.64, 0.478, 0.729], [5.265, 8.549, 1.969], [10.242, 1.134, 10.419], [1.695, 5.77, 8.81], [8.851, 3.689, 0.565], [9.848, 3.559, 3.484], [7.546, 10.175, 2.257], [6.954, 5.562, 0.073], [6.859, 8.139, 6.392], [8.255, 5.547, 2.339], [3.541, 10.129, 3.112], [1.848, 0.062, 7.983], [2.49, 3.839, 7.271], [9.658, 9.795, 8.768], [5.612, 10.177, 8.278], [9.592, 6.578, 6.429], [6.371, 3.657, 1.615], [6.62, 1.819, 3.486], [3.217, 1.464, 5.219], [8.968, 1.059, 4.095], [2.173, 3.852, 4.62], [0.868, 8.487, 6.448], [7.681, 0.797, 9.634], [9.015, 3.274, 5.829], [5.065, 8.252, 4.452], [9.119, 7.035, 9.808], [4.104, 5.28, 5.758], [7.847, 4.034, 8.067], [2.112, 8.267, 8.822], [4.982, 3.76, 3.841], [9.323, 1.754, 7.907], [3.043, 6.852, 0.296], [1.674, 3.352, 9.824], [10.501, 4.089, 7.864], [1.999, 1.815, 2.89], [2.989, 7.523, 2.817], [6.928, 10.07, 4.75], [7.752, 7.623, 3.95], [1.644, 6.048, 5.971], [10.509, 7.089, 4.165], [5.304, 3.152, 6.522], [7.399, 8.199, 0.716], [4.442, 1.903, 2.049], [0.966, 5.898, 1.727], [3.555, 9.087, 6.757], [1.062, 8.426, 1.176], [4.234, 6.649, 8.496]], "Sc": [[5.259, 8.263, 7.607]], "Si": [[5.352, 4.271, 5.337], [2.589, 4.769, 5.882], [0.435, 7.068, 5.695], [9.72, 2.418, 4.601], [5.586, 2.787, 2.726], [2.013, 7.121, 1.547], [6.674, 8.442, 4.803], [3.188, 0.878, 2.16], [9.231, 0.778, 9.202], [7.557, 7.006, 10.133], [2.82, 6.822, 9.242], [6.098, 0.635, 9.482], [4.151, 8.612, 3.143], [9.138, 3.304, 7.493], [6.45, 9.387, 1.316], [2.036, 2.225, 4.494], [2.08, 9.12, 7.371], [1.416, 4.199, 8.511], [7.676, 4.544, 1.204], [7.521, 0.516, 3.648]], "Y": [[1.172, 10.05, 10.144], [8.602, 5.475, 4.581], [8.761, 8.048, 7.78]]}}, "structure_relaxed_by_dft": {"cubic_cell_side_angstrom": 10.543, "positions_angstrom": {"La": [[5.788, 4.288, 8.596], [0.43, 3.457, 1.199], [9.556, 7.605, 2.113], [3.871, 1.231, 7.279]], "O": [[6.707, 5.086, 5.391], [0.614, 1.843, 5.087], [5.733, 10.387, 0.334], [6.763, 7.45, 8.828], [5.307, 2.04, 9.231], [2.681, 0.498, 0.706], [5.305, 8.527, 1.992], [10.217, 1.087, 10.463], [1.658, 5.745, 8.862], [8.879, 3.747, 0.504], [9.762, 3.523, 3.469], [7.559, 10.163, 2.274], [6.929, 5.566, 0.106], [6.817, 8.11, 6.421], [8.306, 5.572, 2.332], [3.586, 10.142, 3.078], [1.826, 0.061, 7.985], [2.484, 3.875, 7.233], [9.615, 9.777, 8.781], [5.577, 10.195, 8.289], [9.609, 6.601, 6.384], [6.462, 3.632, 1.665], [6.63, 1.792, 3.528], [3.239, 1.5, 5.198], [8.98, 1.002, 4.121], [2.15, 3.872, 4.588], [0.869, 8.521, 6.423], [7.661, 0.837, 9.609], [8.995, 3.211, 5.837], [5.039, 8.242, 4.466], [9.091, 6.995, 9.809], [4.107, 5.302, 5.701], [7.86, 4.002, 8.081], [2.062, 8.255, 8.801], [4.994, 3.727, 3.862], [9.386, 1.748, 7.952], [3.033, 6.904, 0.281], [1.655, 3.285, 9.748], [10.486, 4.114, 7.812], [2.046, 1.839, 2.861], [2.986, 7.548, 2.809], [6.906, 10.039, 4.766], [7.742, 7.602, 3.989], [1.653, 6.084, 5.955], [0.017, 7.163, 4.127], [5.28, 3.18, 6.564], [7.432, 8.208, 0.719], [4.499, 1.904, 2.005], [0.98, 5.924, 1.711], [3.557, 9.096, 6.786], [1.05, 8.458, 1.182], [4.187, 6.638, 8.468]], "Sc": [[5.227, 8.267, 7.646]], "Si": [[5.342, 4.272, 5.353], [2.587, 4.793, 5.844], [0.443, 7.111, 5.666], [9.715, 2.387, 4.595], [5.626, 2.769, 2.744], [2.009, 7.155, 1.535], [6.65, 8.413, 4.829], [3.229, 0.894, 2.135], [9.223, 0.759, 9.226], [7.533, 6.999, 10.153], [2.782, 6.824, 9.229], [6.077, 0.637, 9.494], [4.164, 8.615, 3.135], [9.148, 3.272, 7.491], [6.474, 9.376, 1.327], [2.058, 2.241, 4.467], [2.068, 9.128, 7.372], [1.409, 4.19, 8.474], [7.719, 4.564, 1.211], [7.524, 0.485, 3.672]], "Y": [[1.187, 10.072, 10.146], [8.594, 5.446, 4.578], [8.763, 8.001, 7.82]]}}, "run_times": ["a learned potential's quench at 7 K/ps in LAMMPS, 4 melts to a run, 4 runs (401 atoms): 4,304 to 4,584 s each on 4 vCPUs (AMD EPYC).", "a learned potential's quench of 6 small cells in LAMMPS (77 atoms): 239 s on 4 vCPUs (AMD EPYC).", "r²SCAN relaxation, 6 runs (77 to 82 atoms): 22 to 65 s each on 16 vCPUs (AMD EPYC).", "r²SCAN single point, 6 runs (77 to 82 atoms): 7 to 12 s each on 16 vCPUs (AMD EPYC, Intel Xeon).", "HSE06 single point, 6 runs (77 to 82 atoms): 19 to 25 s each on 16 vCPUs (AMD EPYC, Intel Xeon)."]}